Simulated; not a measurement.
{"material": "P-4m2 InGaSb₂(100) [zincblende (110)] on F-43m CdSe(110)", "family": "junctions of semiconductors and insulators", "design": {"substrate": "CdSe F-43m", "film": "InGaSb2", "fit": 1}, "method": "One abrupt interface between two stoichiometric slabs in vacuum, at 0 K, with the film strained to the substrate. Indices are on the axes of each space group's standard setting. Each crystal was relaxed beforehand in r²SCAN+rVV10 in VASP. The learned potential PET-MAD ranked its faces and endings, and with D3 chose the arrangement, and but for magnetic metals and some other magnets set the film's thinning and inner displacements and each slab's far face, which DFT holds as they are. r²SCAN+rVV10 in our DFT code (PAW, 480 eV, dipole correction) relaxed up to 6 Å on each side of the interface, and the same atoms of each slab alone, for up to three pairs of endings. The values are those of the pair with the highest work of separation less the cost of its two cuts, which is the potential's less what the bare slabs gain in DFT. Band edges are those of the unstrained bulk crystals in HSE06, plus any spin–orbit shift from r²SCAN in VASP, lined up by the atoms' potentials in each slab's middle, and followed to the interface along any field there.", "check_against_measurements": {"summary": "The valence offsets were compared with published measurements on 103 pairs, whatever face was measured, and the conduction offsets on 40, many of them derived from measured gaps. They were 0.91 and 0.93 eV off (root mean square). Half of the valence offsets were within 0.38 eV, but 19 missed by over 1 eV, and the worst by 3.9 eV. Sorted afterwards, those with a face that is said to be made neutral by a partly filled plane, or with a warning of a field, did no better than predicting no change, and those with a gap of over 6 eV were about 1.2 eV off. The work and the dipole are unchecked. About a fifth of the library was added after this comparison: most of its magnets, ordered alloys and semimetals, every crystal of over 24 atoms, and those with Pr, Nd or a noble gas.", "properties": {"valence offset": {"bar": "missed, with a mean error in a change of 0.92 eV, against a bar of 0.35 and 1.76 for predicting no change", "least_change_taken_as_resolved": "0.95 eV"}, "conduction offset": {"bar": "missed, with a mean error in a change of 0.70 eV, against a bar of 0.35 and 1.42 for predicting no change", "least_change_taken_as_resolved": "0.95 eV"}}}, "known_limit": "Our DFT code often warns that a k-mesh, which is shifted off Γ, lacks the crystal's symmetry. For 107 bulk crystals with that warning, the HSE06 gaps were within 0.1 eV of VASP's. Its effect on the slabs is untested.", "warnings": ["Under this face, InGaSb₂'s ordered cell has planes with unlike shares of In and Ga, where a random alloy's are alike. So its bare levels and the values belong to this ordering and ending, and needn't be the alloy's.", "InGaSb₂ is a small ordered cell, which stands for a crystal whose mixed atoms are usually disordered. Its gap and band edges may differ from a random one's by a few tenths of an eV.", "Nothing tests how far the two crystals would react in time, or whether this interface could be grown. Other faces, endings or oxygen contents can give very different values."], "caution": "Some of these results are doubtful; see the notes after them.", "substrate": {"formula": "CdSe", "space_group": "F-43m", "lattice_lengths_A": [6.111, 6.111, 6.111], "face": "(110)", "cells_in_the_ending": 1, "outer_planes_before_relaxing": "CdSe, CdSe at 2.2 Å", "on_the_relaxed_bare_face": "each element's outermost atom lies at a depth of 0.0 Å for Se and 0.7 Å for Cd", "hse06_gap_eV": 1.39, "r2scan_rvv10_gap_without_spin_orbit_coupling_eV": 1.01, "spin_orbit_coupling_included": true, "bare_ionisation_energy_eV": 6.18, "bare_electron_affinity_eV": 4.79}, "film": {"formula": "InGaSb2", "space_group": "P-4m2", "lattice_lengths_A": [4.445, 4.445, 6.388], "face": "(100)", "cells_in_the_ending": 1, "outer_planes_before_relaxing": "InSb, GaSb at 2.2 Å", "on_the_relaxed_bare_face": "each element's outermost atom lies at a depth of 0.0 Å for Sb, 0.7 Å for In and 2.5 Å for Ga", "note": "The lattice lengths are the unstrained crystal's, and the bare levels the strained film's.", "hse06_gap_eV": 0.11, "r2scan_rvv10_gap_without_spin_orbit_coupling_eV": 0.06, "spin_orbit_coupling_included": true, "bare_ionisation_energy_eV": 4.32, "bare_electron_affinity_eV": 4.21}, "fit": "1 cell of InGaSb₂(100) on 1 of CdSe(110), with [010] along [1-10], in 26.4 Å² and 42 atoms; the film is strained by −2.8% and −4.3% in the plane and +2.9% along its normal", "values": {"valence_offset_eV": 1.49, "conduction_offset_eV": 0.21, "work_of_separation_J_per_m2": 1.05, "shortest_distance_across_A": 2.65, "interface_dipole_eV": -0.37, "alignment": "a broken gap (type III), with the lower conduction edge in CdSe and the higher valence edge in InGaSb₂"}, "standard_errors": {"valence_offset_eV": 0.2, "conduction_offset_eV": 0.2, "interface_dipole_eV": 0.2}, "definitions": {"valence_offset_eV": "The film's valence edge less the substrate's.", "conduction_offset_eV": "The film's conduction edge less the substrate's.", "work_of_separation_J_per_m2": "The energy to part the interface into two relaxed slabs, with the film still strained.", "shortest_distance_across_A": "The shortest distance between an atom of the substrate and one of the film.", "interface_dipole_eV": "How far joining raises the film's levels against the substrate's, from where a common vacuum level puts them.", "standard_errors": "Rough allowances for tied endings, a field in a slab, charge in r²SCAN's bands or a semimetal's gap on the k-mesh. They aren't statistical, and leave out the method's own error."}, "search": ["the learned potential PET-MAD, with D3's dispersion, relaxed 32 placings of 2 pairs of endings, and has a work of separation of 1.04 J/m² for this one", "CdSe ends, before relaxing and in one cell of its face, in CdSe, CdSe at 2.2 Å", "InGaSb₂ ends, before relaxing and in one cell of its face, in InSb, GaSb at 2.2 Å", "InGaSb₂'s indices are on its ordered cell's axes, and its (100) is the (110) face of its parent zincblende"], "other_endings": ["in the same DFT with InGaSb₂ ending in GaSb, InSb at 2.2 Å, which ranks 0.05 J/m² behind: valence offset +1.52 eV, conduction offset +0.24 eV, dipole −0.17 eV and work of separation 1.00 J/m², with a bare ionisation energy of 4.49 eV for InGaSb₂ and Ga–Se nearest across (its joined cell's furthest atom, of Sb, moved 0.09 Å; less sure, for charge in r²SCAN's own bands)"], "bonding": "shortest distance across 2.65 Å (In–Se, the film's atom first); contacts within 1.17 times their covalent radii and 0.7 Å of both atoms' shortest: In–Se 3.8 per nm² at 2.65 Å, Sb–Cd 3.8 per nm² at 2.76 Å", "structure": {"cell_A": [[4.321, 0.0, 0.0], [0.0, 6.111, 0.0], [0.0, 0.0, 60.48]], "symbols": "Cd Se Cd Se Cd Se Cd Se Cd Se Cd Se Cd Se Cd Se Cd Se Cd Se Cd Se Ga Sb In Sb Ga Sb In Sb Ga Sb In Sb Ga Sb In Sb Ga Sb In Sb", "substrate_atoms": 22, "positions_from_the_learned_potential_A": [[0.0, 0.48, 8.49], [2.17, 1.69, 7.76], [2.17, 3.07, 9.98], [0.0, 4.6, 10.15], [0.01, 0.04, 12.31], [2.16, 1.57, 12.22], [2.16, 3.06, 14.41], [0.0, 4.58, 14.41], [0.0, 0.0, 16.57], [2.16, 1.53, 16.57], [2.16, 3.06, 18.73], [0.0, 4.58, 18.73], [0.0, 0.0, 20.89], [2.16, 1.53, 20.89], [2.16, 3.06, 23.06], [0.0, 4.58, 23.06], [4.32, 0.01, 25.19], [2.15, 1.53, 25.22], [2.15, 3.09, 27.34], [4.31, 4.6, 27.37], [4.31, 6.03, 29.6], [2.15, 1.48, 29.47], [4.29, 0.1, 51.82], [2.13, 1.28, 52.72], [2.14, 2.6, 50.2], [4.3, 4.34, 49.99], [4.3, 5.76, 47.78], [2.14, 1.12, 47.78], [2.14, 2.69, 45.5], [4.3, 4.4, 45.5], [4.3, 5.76, 43.21], [2.14, 1.12, 43.21], [2.14, 2.69, 40.92], [4.3, 4.4, 40.92], [4.3, 5.76, 38.63], [2.14, 1.12, 38.64], [2.14, 2.67, 36.32], [4.3, 4.38, 36.39], [4.3, 5.73, 34.13], [2.15, 1.1, 34.04], [2.14, 2.75, 31.79], [4.3, 4.44, 31.86]], "relaxed_positions_A": [[0.0, 0.48, 8.49], [2.17, 1.69, 7.76], [2.17, 3.07, 9.98], [0.0, 4.6, 10.15], [0.01, 0.04, 12.31], [2.16, 1.57, 12.22], [2.16, 3.06, 14.41], [0.0, 4.58, 14.41], [0.0, 0.0, 16.57], [2.16, 1.53, 16.57], [2.16, 3.06, 18.73], [0.0, 4.58, 18.73], [0.0, 0.0, 20.89], [2.16, 1.53, 20.89], [2.16, 3.06, 23.06], [0.0, 4.58, 23.06], [4.32, 0.01, 25.2], [2.16, 1.53, 25.21], [2.15, 3.09, 27.35], [4.31, 4.6, 27.36], [4.31, 6.04, 29.59], [2.15, 1.48, 29.46], [4.29, 0.1, 51.84], [2.14, 1.28, 52.74], [2.15, 2.6, 50.21], [4.31, 4.34, 50.01], [4.3, 5.76, 47.8], [2.14, 1.12, 47.8], [2.14, 2.69, 45.51], [4.3, 4.4, 45.51], [4.3, 5.76, 43.22], [2.14, 1.12, 43.23], [2.14, 2.69, 40.94], [4.3, 4.4, 40.94], [4.3, 5.76, 38.65], [2.14, 1.12, 38.65], [2.14, 2.67, 36.34], [4.3, 4.38, 36.4], [4.31, 5.72, 34.13], [2.14, 1.09, 34.04], [2.15, 2.74, 31.79], [4.31, 4.43, 31.84]], "largest_force_eV_per_A": 0.022}, "notes_on_the_results": {"warnings": ["r²SCAN inverts InGaSb₂'s bands, at least with spin–orbit coupling, so its shifts are those of its p and s levels at Γ, which were told apart once beforehand. Its edges are less sure for that.", "In r²SCAN's narrower gaps the two crystals' bands overlap, so charge that passes between them may make the offsets too small."]}, "run_times": ["structure search with the learned potential PET-MAD and D3 (42 atoms): 92 s on 16 vCPUs (AMD EPYC).", "r²SCAN+rVV10 potentials and edges of a bulk crystal in our DFT code, 2 runs (2 to 4 atoms): 4 to 6 s each on 16 vCPUs (AMD EPYC, Intel Xeon).", "HSE06 band edges of a bulk crystal in our DFT code, 2 runs (2 to 4 atoms): 6 to 11 s each on 16 vCPUs (AMD EPYC, Intel Xeon).", "r²SCAN+rVV10 relaxation of a slab in our DFT code, 5 runs (20 to 42 atoms): 31 to 103 s each on 16 vCPUs (AMD EPYC).", "r²SCAN+rVV10 single point of a slab in our DFT code, 5 runs (20 to 42 atoms): 21 to 83 s each on 16 vCPUs (AMD EPYC)."]}